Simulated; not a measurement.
{"material": "amorphous Si₆₃Ta₃₇ oxide", "family": "silicate, aluminate and oxynitride glasses", "design": {"Al": 0, "Mg": 0, "Sr": 0, "La": 0, "Y": 0, "Sc": 0, "Ta": 37, "Ti": 0, "nitrogen": 0}, "nominal_atomic_percent": {"Si": 19.78, "Ta": 11.62, "O": 68.6}, "method": "One small cell of this glass, which a learned potential quenched from the melt. r²SCAN in the DFT code relaxed the atoms without spin, in a cell whose volume the potential had set, and HSE06 was run on the result. A gap lies between a cell's highest filled and lowest empty levels at Γ, so tail and defect states count. The formation energy is from the elements' crystals and O₂ and N₂ molecules, with no correction. The quench is many orders of magnitude faster than any real melt's, and the glass has no hydrogen or pores, so a deposited film may be denser or lighter. This composition may crystallise or unmix when it is really melted.", "check_against_measurements": "None of these values has been checked against measurements.", "atoms_in_the_cell": {"O": 52, "Si": 16, "Ta": 8}, "shows_crystalline_order": false, "formation_energy_ev_per_atom": -2.92, "r2scan_gap_ev": 4.593, "hse06_gap_ev": 5.717, "relaxation": {"converged": true, "steps": 10, "energy_change_ev": -0.239, "largest_force_left_ev_per_angstrom": 0.033}, "structure_from_the_learned_potential": {"cubic_cell_side_angstrom": 10.637, "positions_angstrom": {"O": [[1.048, 5.173, 0.055], [1.086, 5.674, 5.289], [9.981, 0.269, 4.939], [1.767, 4.381, 8.015], [0.413, 10.047, 0.468], [0.558, 2.02, 6.443], [9.822, 2.792, 4.213], [7.022, 2.234, 0.138], [7.982, 6.84, 9.246], [1.904, 2.488, 2.675], [2.807, 3.546, 5.0], [7.734, 3.942, 2.967], [2.624, 6.977, 9.335], [2.584, 1.83, 8.122], [9.234, 9.282, 9.278], [5.487, 5.616, 2.705], [6.599, 7.486, 1.291], [4.893, 0.632, 6.497], [1.324, 7.614, 0.801], [0.267, 7.323, 3.23], [4.436, 3.044, 2.979], [1.643, 5.125, 2.725], [8.566, 2.032, 6.37], [4.734, 2.503, 9.696], [7.358, 10.298, 0.927], [10.598, 7.057, 9.241], [9.214, 7.829, 0.758], [3.845, 4.861, 10.072], [5.377, 6.894, 9.439], [3.825, 9.278, 5.056], [10.012, 3.559, 1.7], [5.727, 4.894, 5.205], [4.754, 8.296, 2.916], [2.053, 2.823, 0.014], [4.302, 4.018, 7.344], [7.393, 8.616, 3.654], [0.477, 0.317, 8.535], [6.327, 2.401, 4.815], [3.991, 6.939, 0.964], [3.76, 6.174, 6.357], [9.542, 9.479, 2.778], [6.676, 2.188, 8.085], [6.375, 5.885, 7.373], [9.257, 1.062, 10.297], [8.48, 1.545, 2.223], [2.237, 10.581, 6.534], [2.767, 7.098, 3.983], [2.211, 9.369, 2.863], [3.342, 1.081, 4.397], [9.382, 8.134, 5.867], [6.679, 4.482, 9.545], [7.395, 10.341, 5.836]], "Si": [[1.375, 6.308, 3.796], [1.411, 1.01, 7.411], [5.202, 7.041, 2.013], [6.648, 6.0, 8.959], [10.214, 10.5, 9.778], [3.087, 2.515, 3.748], [3.601, 0.11, 5.664], [3.383, 8.549, 3.71], [6.282, 2.887, 9.496], [9.015, 2.953, 2.827], [3.974, 6.448, 10.081], [5.109, 5.259, 6.632], [8.035, 1.148, 0.712], [9.885, 1.785, 5.503], [1.232, 6.661, 10.138], [9.221, 7.725, 9.731]], "Ta": [[3.103, 3.329, 9.164], [7.878, 8.747, 1.851], [0.623, 8.841, 1.993], [8.763, 9.4, 4.854], [5.955, 3.992, 3.606], [1.197, 3.818, 1.427], [6.693, 1.402, 6.338], [2.42, 4.815, 6.332]]}}, "structure_relaxed_by_dft": {"cubic_cell_side_angstrom": 10.637, "positions_angstrom": {"O": [[1.08, 5.234, 0.087], [1.056, 5.691, 5.32], [9.975, 0.225, 5.018], [1.819, 4.346, 7.998], [0.356, 10.052, 0.476], [0.56, 1.999, 6.456], [9.942, 2.742, 4.181], [7.05, 2.285, 0.218], [7.987, 6.82, 9.241], [1.948, 2.557, 2.66], [2.807, 3.562, 5.007], [7.785, 3.892, 3.047], [2.612, 7.05, 9.325], [2.521, 1.766, 8.174], [9.172, 9.269, 9.291], [5.56, 5.582, 2.626], [6.557, 7.522, 1.224], [4.878, 0.674, 6.48], [1.355, 7.648, 0.825], [0.277, 7.369, 3.262], [4.472, 3.054, 3.011], [1.622, 5.161, 2.75], [8.545, 2.06, 6.275], [4.78, 2.484, 9.721], [7.372, 10.337, 0.927], [10.6, 7.085, 9.255], [9.218, 7.806, 0.778], [3.812, 4.876, 9.904], [5.372, 6.895, 9.353], [3.882, 9.302, 5.027], [10.033, 3.572, 1.68], [5.639, 4.989, 5.158], [4.716, 8.237, 2.874], [2.061, 2.858, 0.009], [4.331, 3.919, 7.293], [7.299, 8.703, 3.587], [0.426, 0.236, 8.49], [6.289, 2.467, 4.882], [3.997, 6.841, 0.911], [3.761, 6.161, 6.505], [9.51, 9.445, 2.787], [6.76, 2.188, 8.152], [6.432, 5.762, 7.362], [9.236, 1.078, 10.239], [8.571, 1.533, 2.216], [2.222, 10.544, 6.504], [2.765, 7.09, 4.057], [2.193, 9.356, 2.895], [3.31, 1.085, 4.392], [9.267, 8.128, 5.771], [6.664, 4.495, 9.606], [7.375, 10.37, 5.906]], "Si": [[1.357, 6.331, 3.837], [1.385, 0.952, 7.403], [5.2, 7.002, 1.959], [6.653, 5.981, 8.946], [10.176, 10.476, 9.768], [3.111, 2.538, 3.768], [3.601, 0.117, 5.666], [3.384, 8.534, 3.72], [6.327, 2.894, 9.538], [9.076, 2.94, 2.841], [3.966, 6.452, 9.992], [5.102, 5.206, 6.663], [8.071, 1.168, 0.716], [9.905, 1.762, 5.494], [1.249, 6.718, 10.145], [9.208, 7.719, 9.754]], "Ta": [[3.151, 3.245, 9.155], [7.847, 8.762, 1.823], [0.604, 8.85, 2.008], [8.68, 9.441, 4.829], [5.977, 3.998, 3.648], [1.217, 3.863, 1.427], [6.693, 1.433, 6.385], [2.407, 4.83, 6.342]]}}, "run_times": ["a learned potential's quench at 7 K/ps in LAMMPS, 4 melts to a run, 4 runs (398 atoms): 2,493 to 5,348 s each on 4 vCPUs (AMD EPYC).", "a learned potential's quench of 6 small cells in LAMMPS (83 atoms): 309 s on 4 vCPUs (AMD EPYC).", "r²SCAN relaxation, 6 runs (76 to 83 atoms): 53 to 117 s each on 16 vCPUs (Intel Xeon).", "r²SCAN single point, 6 runs (76 to 83 atoms): 9 to 12 s each on 16 vCPUs (Intel Xeon).", "HSE06 single point, 6 runs (76 to 83 atoms): 22 to 29 s each on 16 vCPUs (Intel Xeon)."]}